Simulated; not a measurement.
{"property": "segregation of a dopant, solute or vacancy to a planar fault", "host": "W", "host_structure": "bcc", "fault": "top of the slip by 1/2[1 -1 1] on (1 1 0)", "guest": "Se on a site of W", "series": ["Guests on sites of W at the top of the slip by 1/2[1 -1 1] on (1 1 0) in bcc W"], "definition": "A segregation energy is that of the cell with the guest at a site, less that with it at the reference, 10.2 Å from the fault's middle. A negative one means that the fault binds the guest. The crystal has slipped by 0.50 of the vector, where its energy is highest, so a negative one lowers the barrier to slip.", "method": "r²SCAN, with plane waves and PAW, in a fixed periodic cell of 120 sites, in which the faults lie 23 Å apart and the guest 9.0 Å from its images. The learned potential PET-MAD, which knows no charge, relaxed 15 starts, with the guest or its neighbours pushed off each site. r²SCAN relaxed every atom, from each ideal site, keeping each start's symmetry, with each atomic plane's centre held sideways. The plane waves faded out smoothly about a cutoff of 450 eV, with Gaussian smearing of 0.2 eV, and energies are taken to zero width. It was relaxed on 4×3×1 k-points, and its energy is on 7×6×2 (generalised). The DFT code's search for lower electronic states ran on each final structure, on the coarser mesh, and included magnetic ones. PBEsol and RPBE repeated the main sites as single points on r²SCAN's structures, at 330 and 330 eV. The structures were scaled by 0.995 for PBEsol and 1.009 for RPBE, which brings the pure host to that functional's own volume. There is no spin–orbit coupling, and no vibration or temperature. Neighbours are listed out to 3.35 Å, or to 1.22 times the nearest one's distance if that is more.", "known_errors": "These segregation energies haven't been checked against measurements. Wider or longer cells, or denser k-meshes, moved the energies of ten substitutional solutes in nonmagnetic elemental metals by 0.005 eV (5%) on average, and at most by 0.02. Larger cells weren't tried in compounds. A search with three times the starts and no symmetry changed one of 13 cases drawn at random, none of them an interstitial, by over 0.01 eV. That was Ni in TiN, by 0.06, which can leave its site in several directions. A metal's expansion is an estimate, corrected by the finer mesh's stress and a guessed stiffness, and can differ by 0.05 Å from its relaxed structure's.", "segregation_energy_on_the_site_nearest_the_fault's_middle_eV": {"r2SCAN": -1.349, "PBEsol": -1.142, "RPBE": -1.124}, "agreement": "The methods agree on the sign. They span 0.225, or 19% of their mean size.", "sites": [{"height_ang": -1.22, "segregation_energy_eV": {"r2SCAN": -1.349, "PBEsol": -1.142, "RPBE": -1.124}, "r2SCAN": {"without_the_guest": {"neighbours_ang": "6 W at 2.744, 2 W at 2.796, 4 W at 3.169", "bader_charge_e": 0.0}, "neighbours_ang": "1 W at 2.692, 1 W at 2.701, 2 W at 2.752, 2 W at 2.778, 1 W at 2.801, 1 W at 2.814, 2 W at 3.186, 1 W at 3.215, 1 W at 3.234", "move_off_the_site_ang": 0.02, "bader_charge_e": -0.82, "segregation_on_the_coarser_mesh_eV": -1.408}}, {"height_ang": -3.46, "segregation_energy_eV": {"r2SCAN": -0.09, "PBEsol": -0.065, "RPBE": -0.065}, "r2SCAN": {"without_the_guest": {"neighbours_ang": "2 W at 2.738, 6 W at 2.744, 2 W at 3.164, 4 W at 3.169", "bader_charge_e": 0.0}, "neighbours_ang": "1 W at 2.687, 1 W at 2.693, 2 W at 2.752, 2 W at 2.761, 1 W at 2.835, 1 W at 2.842, 1 W at 3.141, 1 W at 3.147, 1 W at 3.204, 1 W at 3.217, 2 W at 3.250", "move_off_the_site_ang": 0.09, "bader_charge_e": -0.77, "segregation_on_the_coarser_mesh_eV": -0.119}}, {"height_ang": -5.69, "segregation_energy_eV": {"r2SCAN": 0.022}, "r2SCAN": {"without_the_guest": {"neighbours_ang": "2 W at 2.738, 6 W at 2.744, 4 W at 3.166, 2 W at 3.169", "bader_charge_e": 0.0}, "neighbours_ang": "2 W at 2.750, 2 W at 2.759, 3 W at 2.764, 1 W at 2.771, 2 W at 3.181, 2 W at 3.196, 1 W at 3.200, 1 W at 3.205", "move_off_the_site_ang": 0.01, "bader_charge_e": -0.75, "segregation_on_the_coarser_mesh_eV": 0.0}}, {"height_ang": -7.93, "segregation_energy_eV": {"r2SCAN": 0.024}, "r2SCAN": {"without_the_guest": {"neighbours_ang": "8 W at 2.745, 6 W at 3.169", "bader_charge_e": 0.0}, "neighbours_ang": "1 W at 2.739, 1 W at 2.745, 2 W at 2.759, 2 W at 2.765, 1 W at 2.776, 1 W at 2.783, 2 W at 3.178, 1 W at 3.198, 3 W at 3.208", "move_off_the_site_ang": 0.02, "bader_charge_e": -0.75, "segregation_on_the_coarser_mesh_eV": 0.001}}, {"height_ang": -10.18, "role": "the reference", "stands_at_eV": 0.0, "r2SCAN": {"without_the_guest": {"neighbours_ang": "8 W at 2.744, 6 W at 3.169", "bader_charge_e": 0.0}, "neighbours_ang": "1 W at 2.744, 2 W at 2.754, 2 W at 2.762, 2 W at 2.771, 1 W at 2.780, 1 W at 3.178, 1 W at 3.183, 1 W at 3.196, 1 W at 3.203, 2 W at 3.210", "move_off_the_site_ang": 0.02, "bader_charge_e": -0.75}}], "change_in_the_fault's_energy_for_each_percent_of_those_sites_mJ_per_m2": {"about": "It's an estimate for dilute guests spread at random, with no segregation. One part sums the energies on the 6 atomic planes of W nearest the fault, and is uncertain by about 3.2, from the reference alone. The other is from the clean fault's energies in the DFT code under biaxial strains of ±2%, as each per cent changes the lattice by −0.003%, taken as alike along all axes.", "r2SCAN": -64.0, "its_parts": {"from_the_sites": -64.0, "from_the_lattice": -0.1}}, "relaxation_volume_at_the_reference_from_the_cell's_pressure_r2SCAN_ang3": -0.1, "clean_fault_r2SCAN": {"energy_mJ_per_m2": 1942, "expansion_along_the_normal_ang": 0.18, "volume_for_each_site_ang3": 16.04}, "perfect_crystal_r2SCAN": {"space_group": "Im-3m (229)", "unstrained_cell_to_which_the_indices_refer": {"a_ang": 3.169, "b_ang": 3.169, "c_ang": 3.169, "alpha": 90.0, "beta": 90.0, "gamma": 90.0}, "bulk_modulus_at_fixed_shape_and_sites_GPa": 319}, "structures_r2SCAN": {"about": "The atoms are those nearest the guest, in Å from it, with z along the fault's normal.", "cell_ang": [[7.318, -5.175, 0.0], [1.83, 10.35, 0.0], [0.457, -1.294, 22.59]], "at_a_height_of_-1.22_ang": ["Se 0.000 0.000 0.000", "W 0.895 1.286 -2.189", "W -0.902 -1.302 -2.188", "W 2.750 -0.020 0.030", "W -2.754 -0.003 0.030", "W 1.356 -0.048 2.422", "W -1.365 0.032 2.421", "W -0.929 2.643 0.004", "W 0.921 -2.659 0.005", "W -1.856 1.303 -2.237", "W 1.849 -1.319 -2.235", "W 1.846 2.631 0.023", "W -1.856 -2.648 0.025", "W 0.473 2.616 2.474", "W -0.479 -2.633 2.476", "W -2.284 2.580 2.438", "W 2.279 -2.595 2.437", "W -0.003 -0.008 -4.439", "W 3.650 1.286 -2.216", "W -0.005 3.874 -2.224", "W -3.656 -1.303 -2.217", "W -0.001 -3.890 -2.223", "W 3.657 -2.596 -0.006", "W 4.110 0.004 2.454", "W 3.203 2.585 2.456", "W -3.208 -2.602 2.458", "W -0.462 1.282 4.684", "W 0.456 -1.300 4.685"], "at_the_reference": ["Se 0.000 0.000 0.000", "W 0.920 1.296 -2.237", "W -0.922 -1.313 -2.237", "W -0.926 2.595 0.016", "W 2.761 -0.013 0.014", "W -2.763 -0.005 0.015", "W 0.921 1.294 2.270", "W 0.924 -2.612 0.015", "W -0.922 -1.311 2.271", "W -1.843 1.295 -2.241", "W 1.842 -1.312 -2.240", "W 1.850 2.607 0.017", "W -1.843 1.294 2.278", "W 1.842 -1.312 2.277", "W -1.849 -2.624 0.016", "W -0.002 3.871 -2.218", "W -0.001 -0.008 -4.462", "W 3.657 1.282 -2.218", "W -3.658 -1.298 -2.218", "W 0.002 -3.887 -2.219", "W -3.659 2.578 0.016", "W -0.003 3.870 2.254", "W 3.657 1.282 2.254", "W -3.658 -1.298 2.253", "W 0.002 -3.886 2.254", "W -0.001 -0.008 4.494"]}, "run_times": ["r²SCAN relaxation of the perfect crystal, in the DFT code (1 atoms): 11 s on 8 vCPUs (AMD EPYC).", "r²SCAN single points of the perfect crystal, in the DFT code (10 atoms): 65 s on 8 vCPUs (AMD EPYC).", "r²SCAN relaxations and single points along a slip, in the DFT code (10 atoms): 634 s on 16 vCPUs (AMD EPYC).", "a search of a guest's sites and forms on the learned potential PET-MAD (120 atoms): 60 s on 16 vCPUs (AMD EPYC).", "r²SCAN runs of the wide cell without a guest, in the DFT code, 2 runs (120 atoms): 600 to 864 s each on 16 vCPUs (AMD EPYC, AMD EPYC 9755).", "r²SCAN relaxation and single point of a guest at one site, in the DFT code, 5 runs (120 atoms): 2,708 to 2,889 s each on 16 vCPUs (Intel Xeon 6975P-C).", "PBEsol search for the perfect crystal's volume, in the DFT code (1 atoms): 5 s on 8 vCPUs (AMD EPYC).", "PBEsol single points on r²SCAN's structures, in the DFT code, 3 runs (120 atoms): 788 to 1,377 s each on 16 vCPUs (AMD EPYC 9755, Intel Xeon 6975P-C).", "RPBE search for the perfect crystal's volume, in the DFT code (1 atoms): 5 s on 8 vCPUs (AMD EPYC).", "RPBE single points on r²SCAN's structures, in the DFT code, 3 runs (120 atoms): 1,044 to 1,646 s each on 16 vCPUs (AMD EPYC 9755, Intel Xeon Platinum 8488C)."]}